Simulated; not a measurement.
{"series": "Diffusion of Y along the Σ5 (310)[001] symmetric tilt boundary of metals", "what_changes": "the host", "about": "These values are gathered from the members' own records, and the series may have further members that aren't given here. A pair of members is compared in the methods that have both. The methods disagree on it if two put it in opposite orders, each by more than any stated margin, and it's otherwise too close to tell if one is within that margin. Signs are counted likewise. A percentage is null where the mean size is within the margin. Agreement between methods doesn't show that they're right.", "quantities": [{"quantity": "activation energy in the easiest direction, in eV", "methods_and_checks": ["r²SCAN forms and saddles in the DFT code, from a learned potential's search, with the other methods as single points on those structures, scaled to their own lattices. They're at 0 K, with one defect in a small periodic cell. Each activation energy counts from the lowest state in its own cell, so a boundary that binds the mover can have a higher one than the crystal and still carry more. H, B, C, N and O were made to travel only as interstitials. This sort missed its lab check, of activation energies in metals. Differences between guests in one metal were off by 0.41 eV, or 148% of their measured size. Differences between metals' self-diffusion were off by 0.50 eV, or 54% of their measured size. Most guests' measurements are of the triple product, which includes segregation, and were compared with the route's top over the guest in the perfect crystal. The median of three of our higher-energy boundaries stood for a polycrystal. Each was taken in its easiest direction, though a real polycrystal needs the harder ones too."], "members": [{"member": "Cu (fcc)", "note": "For Y as an interstitial, or on a site beside an interstitial Cu atom, at the boundary: its highest hop along [001] moves 5 atoms at once, by 7.8 Å in all, in a cell only 9.1 Å wide, so its barrier may depend on that width.", "r²SCAN": 2.1, "PBEsol": 2.06, "RPBE": 1.74}, {"member": "Mo (bcc)", "note": "For Y as an interstitial, or on a site beside an interstitial Mo atom, at the boundary: at its highest point along [001] the two sides have sheared by 0.5 Å, which one defect couldn't do to a wide boundary, so that barrier may depend on the cell's width.", "r²SCAN": 2.93, "PBEsol": 2.87, "RPBE": 2.85}, {"member": "Rh (fcc)", "note": "For Y as an interstitial, or on a site beside an interstitial Rh atom, at the boundary: in this narrow cell it can travel through its periodic image, by a closed row of displaced atoms or by leaving a part of itself behind, which is no lone defect's route. Such forms, and the hops whose proposed paths do so, were set aside. ", "r²SCAN": 3.0, "PBEsol": 3.13, "RPBE": 2.74}, {"member": "Ir (fcc)", "r²SCAN": 4.24, "PBEsol": 4.5, "RPBE": 3.94}], "agreement": {"margin": 0.05, "all methods": {"on_each_member's_sign": {"agree": 4, "disagree": 0}, "on_each_pair's_order": {"agree": 5, "disagree": 1}}, "PBEsol against r²SCAN": {"on_each_member's_sign": {"agree": 4, "disagree": 0}, "on_each_pair's_order": {"agree": 6, "disagree": 0}, "mean_difference": 0.0725, "mean_absolute_difference_as_percent_of_the_mean_size": 4.0, "mean_absolute_difference_in_changes_between_members_as_percent_of_their_mean_size": 17.4}, "RPBE against r²SCAN": {"on_each_member's_sign": {"agree": 4, "disagree": 0}, "on_each_pair's_order": {"agree": 5, "disagree": 1}, "mean_difference": -0.25, "mean_absolute_difference_as_percent_of_the_mean_size": 8.1, "mean_absolute_difference_in_changes_between_members_as_percent_of_their_mean_size": 13.6}}}, {"quantity": "segregation energy of the lowest state, in eV (negative where it's bound)", "methods_and_checks": ["r²SCAN forms and saddles in the DFT code, from a learned potential's search, with the other methods as single points on those structures, scaled to their own lattices. They're at 0 K, with one defect in a small periodic cell. Each activation energy counts from the lowest state in its own cell, so a boundary that binds the mover can have a higher one than the crystal and still carry more. H, B, C, N and O were made to travel only as interstitials. This sort missed its lab check, of activation energies in metals. Differences between guests in one metal were off by 0.41 eV, or 148% of their measured size. Differences between metals' self-diffusion were off by 0.50 eV, or 54% of their measured size. Most guests' measurements are of the triple product, which includes segregation, and were compared with the route's top over the guest in the perfect crystal. The median of three of our higher-energy boundaries stood for a polycrystal. Each was taken in its easiest direction, though a real polycrystal needs the harder ones too."], "members": [{"member": "Cu (fcc)", "note": "For Y as an interstitial, or on a site beside an interstitial Cu atom, at the boundary: its highest hop along [001] moves 5 atoms at once, by 7.8 Å in all, in a cell only 9.1 Å wide, so its barrier may depend on that width.", "r²SCAN": -2.4, "PBEsol": -2.32, "RPBE": -1.98}, {"member": "Mo (bcc)", "note": "For Y as an interstitial, or on a site beside an interstitial Mo atom, at the boundary: at its highest point along [001] the two sides have sheared by 0.5 Å, which one defect couldn't do to a wide boundary, so that barrier may depend on the cell's width.", "r²SCAN": -1.09, "PBEsol": -1.02, "RPBE": -1.06}, {"member": "Rh (fcc)", "note": "For Y as an interstitial, or on a site beside an interstitial Rh atom, at the boundary: in this narrow cell it can travel through its periodic image, by a closed row of displaced atoms or by leaving a part of itself behind, which is no lone defect's route. Such forms, and the hops whose proposed paths do so, were set aside. ", "r²SCAN": -1.85, "PBEsol": -1.94, "RPBE": -1.73}, {"member": "Ir (fcc)", "r²SCAN": -2.56, "PBEsol": -2.55, "RPBE": -2.4}], "agreement": {"margin": 0.05, "all methods": {"on_each_member's_sign": {"agree": 4, "disagree": 0}, "on_each_pair's_order": {"agree": 6, "disagree": 0}}, "PBEsol against r²SCAN": {"on_each_member's_sign": {"agree": 4, "disagree": 0}, "on_each_pair's_order": {"agree": 6, "disagree": 0}, "mean_difference": 0.0175, "mean_absolute_difference_as_percent_of_the_mean_size": 3.2, "mean_absolute_difference_in_changes_between_members_as_percent_of_their_mean_size": 11.5}, "RPBE against r²SCAN": {"on_each_member's_sign": {"agree": 4, "disagree": 0}, "on_each_pair's_order": {"agree": 6, "disagree": 0}, "mean_difference": 0.183, "mean_absolute_difference_as_percent_of_the_mean_size": 9.2, "mean_absolute_difference_in_changes_between_members_as_percent_of_their_mean_size": 24.4}}}, {"quantity": "activation energy in the easiest direction less the perfect crystal's, in eV", "methods_and_checks": ["r²SCAN forms and saddles in the DFT code, from a learned potential's search, with the other methods as single points on those structures, scaled to their own lattices. They're at 0 K, with one defect in a small periodic cell. Each activation energy counts from the lowest state in its own cell, so a boundary that binds the mover can have a higher one than the crystal and still carry more. H, B, C, N and O were made to travel only as interstitials. This sort missed its lab check, of activation energies in metals. Differences between guests in one metal were off by 0.41 eV, or 148% of their measured size. Differences between metals' self-diffusion were off by 0.50 eV, or 54% of their measured size. Most guests' measurements are of the triple product, which includes segregation, and were compared with the route's top over the guest in the perfect crystal. The median of three of our higher-energy boundaries stood for a polycrystal. Each was taken in its easiest direction, though a real polycrystal needs the harder ones too."], "members": [{"member": "Cu (fcc)", "note": "For Y as an interstitial, or on a site beside an interstitial Cu atom, at the boundary: its highest hop along [001] moves 5 atoms at once, by 7.8 Å in all, in a cell only 9.1 Å wide, so its barrier may depend on that width.", "r²SCAN": 0.79, "PBEsol": 0.64, "RPBE": 0.61}, {"member": "Mo (bcc)", "note": "For Y as an interstitial, or on a site beside an interstitial Mo atom, at the boundary: at its highest point along [001] the two sides have sheared by 0.5 Å, which one defect couldn't do to a wide boundary, so that barrier may depend on the cell's width.", "r²SCAN": -1.2, "PBEsol": -1.12, "RPBE": -0.85}, {"member": "Rh (fcc)", "note": "For Y as an interstitial, or on a site beside an interstitial Rh atom, at the boundary: in this narrow cell it can travel through its periodic image, by a closed row of displaced atoms or by leaving a part of itself behind, which is no lone defect's route. Such forms, and the hops whose proposed paths do so, were set aside. ", "r²SCAN": -0.13, "PBEsol": -0.33, "RPBE": -0.17}, {"member": "Ir (fcc)", "r²SCAN": 0.55, "PBEsol": 0.44, "RPBE": 0.48}], "agreement": {"margin": 0.05, "all methods": {"on_each_member's_sign": {"agree": 4, "disagree": 0}, "on_each_pair's_order": {"agree": 6, "disagree": 0}}, "PBEsol against r²SCAN": {"on_each_member's_sign": {"agree": 4, "disagree": 0}, "on_each_pair's_order": {"agree": 6, "disagree": 0}, "mean_difference": -0.095, "mean_absolute_difference_as_percent_of_the_mean_size": 20.2, "mean_absolute_difference_in_changes_between_members_as_percent_of_their_mean_size": 13.2}, "RPBE against r²SCAN": {"on_each_member's_sign": {"agree": 4, "disagree": 0}, "on_each_pair's_order": {"agree": 6, "disagree": 0}, "mean_difference": 0.015, "mean_absolute_difference_as_percent_of_the_mean_size": 24.0, "mean_absolute_difference_in_changes_between_members_as_percent_of_their_mean_size": 24.4}}}, {"quantity": "activation energy of that mover's dilute flux in the easiest direction less the perfect crystal's, in eV (with the segregation energy counted)", "methods_and_checks": ["r²SCAN forms and saddles in the DFT code, from a learned potential's search, with the other methods as single points on those structures, scaled to their own lattices. They're at 0 K, with one defect in a small periodic cell. Each activation energy counts from the lowest state in its own cell, so a boundary that binds the mover can have a higher one than the crystal and still carry more. H, B, C, N and O were made to travel only as interstitials. This sort missed its lab check, of activation energies in metals. Differences between guests in one metal were off by 0.41 eV, or 148% of their measured size. Differences between metals' self-diffusion were off by 0.50 eV, or 54% of their measured size. Most guests' measurements are of the triple product, which includes segregation, and were compared with the route's top over the guest in the perfect crystal. The median of three of our higher-energy boundaries stood for a polycrystal. Each was taken in its easiest direction, though a real polycrystal needs the harder ones too."], "members": [{"member": "Cu (fcc)", "note": "For Y as an interstitial, or on a site beside an interstitial Cu atom, at the boundary: its highest hop along [001] moves 5 atoms at once, by 7.8 Å in all, in a cell only 9.1 Å wide, so its barrier may depend on that width.", "r²SCAN": -1.6, "PBEsol": -1.68, "RPBE": -1.37}, {"member": "Mo (bcc)", "note": "For Y as an interstitial, or on a site beside an interstitial Mo atom, at the boundary: at its highest point along [001] the two sides have sheared by 0.5 Å, which one defect couldn't do to a wide boundary, so that barrier may depend on the cell's width.", "r²SCAN": -2.29, "PBEsol": -2.14, "RPBE": -1.91}, {"member": "Rh (fcc)", "note": "For Y as an interstitial, or on a site beside an interstitial Rh atom, at the boundary: in this narrow cell it can travel through its periodic image, by a closed row of displaced atoms or by leaving a part of itself behind, which is no lone defect's route. Such forms, and the hops whose proposed paths do so, were set aside. ", "r²SCAN": -1.98, "PBEsol": -2.27, "RPBE": -1.89}, {"member": "Ir (fcc)", "r²SCAN": -2.01, "PBEsol": -2.11, "RPBE": -1.92}], "agreement": {"margin": 0.05, "all methods": {"on_each_member's_sign": {"agree": 4, "disagree": 0}, "on_each_pair's_order": {"agree": 3, "disagree": 1, "too_close_to_tell": 2}}, "PBEsol against r²SCAN": {"on_each_member's_sign": {"agree": 4, "disagree": 0}, "on_each_pair's_order": {"agree": 3, "disagree": 1, "too_close_to_tell": 2}, "mean_difference": -0.08, "mean_absolute_difference_as_percent_of_the_mean_size": 7.9, "mean_absolute_difference_in_changes_between_members_as_percent_of_their_mean_size": 63.8}, "RPBE against r²SCAN": {"on_each_member's_sign": {"agree": 4, "disagree": 0}, "on_each_pair's_order": {"agree": 3, "disagree": 0, "too_close_to_tell": 3}, "mean_difference": 0.198, "mean_absolute_difference_as_percent_of_the_mean_size": 10.0, "mean_absolute_difference_in_changes_between_members_as_percent_of_their_mean_size": 48.1}}}]}